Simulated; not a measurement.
{"property": "how strain changes a point defect's energies", "host": "polar orthorhombic HfO2", "formula": "HfO2", "defect": "Mg on a site of Hf paired with Si on a site of Hf", "symbol": "Mg_Hf–Si_Hf", "method": "Plane-wave PAW DFT, in a supercell of 144 sites with one k-point away from Γ, Gaussian smearing of 0.01 eV and no symmetry, at 0 K and without vibrations, dispersion or spin–orbit coupling. Each charge starts from its own lowest site, structure and spin, which a search of many sites, rebonded shapes and random moves had found in r²SCAN and HSE06, without strain and with an older build. HSE06 relaxed the atoms to 0.005 eV/Å without strain, and to 0.01 at each strain of the series. DD-r²SCAN and r²SCAN each moved the atoms again, without strain. Each method has its own lattice and elastic constants, and its cutoff's middle is 510 eV in HSE06, 570 eV in DD-r²SCAN and 570 eV in r²SCAN. DD-r²SCAN is a dielectric-dependent global hybrid on r²SCAN, whose 21.2% of exact exchange is the inverse of r²SCAN's optical permittivity. Each relaxed cell was searched for lower electronic states, with an open shell's net spin held. A strained one starts from the unstrained structure and magnetic order, so another form may come lower under strain. Dipoles come from the stress less the perfect supercell's, averaged over the defect's own symmetry. Charged formation energies have Kumagai and Oba's correction, with r²SCAN's static permittivity and its slope in the strain. Their dipoles take the band edge's own slope, in place of the program's estimated offset.", "known_error": "Against measurements, and as a share of their mean size, HSE06 missed the volumes of 12 dopants in Si, Ge, GaAs and diamond by 20% on average, the pressure shifts of 16 levels in Si, Ge, GaAs and InP by 19%, and the traceless dipoles of 6 defects in Si and diamond by 26%, with every clear sign right. Most of those levels' shifts are largely the band's own. No other host was checked, and so no oxide or nitride.", "definitions": "Strain and stress are positive in tension. The conventional cell's a lies along x and its b in the plane of x and y, and tensors are listed as xx, yy, zz, yz, xz and xy. The elastic dipole is minus the formation energy's slope in the strain, with the atoms' chemical potentials fixed. The relaxation volume is that energy's slope in the pressure, where 1 Å³ is 6.24 meV/GPa. It's the crystal's change of volume at a fixed number of sites. An atom's listed neighbours are only its nearest, and may leave out bonds that are over about a tenth longer. A charged defect's values depend on where its electrons go, and have the Fermi level tied to the valence band's top unless they name the conduction band. Where a strain splits either edge, dipoles and slopes take its mean, while the series takes the highest valence state and the lowest conduction one. Under biaxial strain the crystal is a film on the named plane with a free face, and under uniaxial stress a bar along the named direction with free sides, both by linear elasticity. The values hold only for the printed form and its copies under the host's symmetry. Any form on an unlike site or along an unlike bond wasn't strained, though it can lie close in energy and have slopes of the other sign.", "notes": ["By the search it can also take the charge -4 and 0, at which it wasn't strained.", "All the methods share a supercell and k-point that needn't have the host's symmetry. Where an unpaired electron has nearly equal orbitals to choose from, that can pick one or turn the dipole.", "At a biaxial strain of +2% in HSE06, the charge -2 may have changed its form, as an atom moved 0.44 Å and its energy is 82 meV lower than the stresses account for."], "host_crystal": {"space_group": "Pca2_1", "a_b_c_Å": {"HSE06": [5.245, 5.034, 5.061], "DD-r²SCAN": [5.226, 5.017, 5.043], "r²SCAN": [5.246, 5.03, 5.059]}, "volume_per_atom_Å3": {"HSE06": 11.14, "DD-r²SCAN": 11.02, "r²SCAN": 11.12}, "bulk_modulus_GPa": {"HSE06": 222, "DD-r²SCAN": 235, "r²SCAN": 223}, "elastic_constants_in_HSE06_GPa": {"C11": 384, "C12": 146, "C13": 108, "C22": 425, "C23": 134, "C33": 416, "C44": 100, "C55": 93, "C66": 137}, "band_gap_eV": {"HSE06": 6.09, "DD-r²SCAN": 6.9, "r²SCAN": 4.94}, "gap_under_pressure_meV_per_GPa": {"HSE06": 8.8, "DD-r²SCAN": 11.3, "r²SCAN": 11.1}, "dipole_to_add_per_unit_charge_for_the_conduction_band_in_HSE06_eV": [-0.1, 2.9, 3.4, 0.0, 0.0, 0.0]}, "states": [{"charge": -2, "net_spin_μB": 0, "structure_in_HSE06": {"point_group_within_0.1_Å": "1", "in_words": "One Si has 5 O at 1.68 to 1.93 Å, and lies 0.60 Å from a site of Hf, which in the perfect crystal has 7 neighbours at a mean 2.15 Å. One Mg has 5 O at 2.01 to 2.28 Å, and lies 0.33 Å from a site of Hf, which in the perfect crystal has 7 neighbours at a mean 2.15 Å. The host's other largest moves are O by 0.49 Å, O by 0.37 Å and O by 0.33 Å.", "nearest_atoms_Å": ["Mg 0.24 -1.09 -1.39", "Si -0.24 1.08 1.39", "O 0.70 -0.05 0.59", "O -0.63 0.36 2.85", "O 1.06 2.17 2.00", "O -1.68 0.55 0.44", "O -1.32 2.54 2.06", "O -0.69 0.41 -2.35", "O -1.21 -2.21 -0.36", "O 1.96 -0.27 -2.34", "O 1.45 -2.53 -0.32"]}, "Bader_charges_and_volumes_in_HSE06": "Si +3.26 e and 3.2 Å³; Mg +1.77 e and 5.1 Å³; the perfect host's Hf +2.78 e and 9.7 Å³; the perfect host's O -1.39 e and 11.9 Å³", "elastic_dipole_eV": {"HSE06": [-4.9, -4.9, 2.4, -6.8, -2.3, -1.3], "DD-r²SCAN": [-6.1, -5.6, 1.9, -6.8, -2.5, -1.4], "r²SCAN": [-5.5, -5.2, 2.0, -6.5, -2.4, -1.3]}, "relaxation_volume_Å3": {"HSE06": -1.7, "DD-r²SCAN": -2.1, "r²SCAN": -2.0}, "relaxation_volume_with_the_Fermi_level_at_the_conduction_band_Å3": {"HSE06": -4.6, "DD-r²SCAN": -5.8, "r²SCAN": -5.6}, "slopes_of_the_formation_energy": {"meV_per_%_of_biaxial_strain": {"(0 0 1)": {"HSE06": 112, "DD-r²SCAN": 128, "r²SCAN": 120}}, "meV_per_%_of_strain_under_uniaxial_stress": {"[1 0 0]": {"HSE06": 39, "DD-r²SCAN": 47, "r²SCAN": 43}}}}, {"charge": -3, "net_spin_μB": 1, "structure_in_HSE06": {"point_group_within_0.04_Å": "1", "in_words": "One Si has 3 O at 1.66 to 1.69 Å, and lies 0.69 Å from a site of Hf, which in the perfect crystal has 7 neighbours at a mean 2.15 Å. One Mg has 6 O at 2.10 to 2.26 Å, and lies 0.16 Å from a site of Hf, which in the perfect crystal has 7 neighbours at a mean 2.15 Å. The host's other largest moves are O by 0.30 Å. The largest moments, in μB, are 0.56 on Si.", "nearest_atoms_Å": ["Mg 1.23 -1.01 0.03", "Si -1.23 1.01 -0.03", "O 0.21 0.63 -0.78", "O -2.26 -0.12 -0.69", "O -0.96 0.60 1.59", "O 1.69 -0.01 1.81", "O 2.90 -0.03 -0.82", "O -0.28 -2.04 1.14", "O 2.38 -2.43 1.19", "O 2.23 -2.47 -1.39", "O -0.25 3.21 -1.49"]}, "Bader_charges_and_volumes_in_HSE06": "Si +2.51 e and 7.6 Å³; Mg +1.77 e and 4.9 Å³", "elastic_dipole_eV": {"HSE06": [4.5, 14.8, 10.7, 0.3, 2.2, 0.8], "DD-r²SCAN": [5.0, 15.3, 11.1, 0.4, 2.1, 0.8], "r²SCAN": [4.4, 14.1, 10.6, 0.3, 2.0, 0.7]}, "relaxation_volume_Å3": {"HSE06": 6.9, "DD-r²SCAN": 6.9, "r²SCAN": 6.8}, "relaxation_volume_with_the_Fermi_level_at_the_conduction_band_Å3": {"HSE06": 2.7, "DD-r²SCAN": 1.5, "r²SCAN": 1.4}, "slopes_of_the_formation_energy": {"meV_per_%_of_biaxial_strain": {"(0 0 1)": {"HSE06": -131, "DD-r²SCAN": -136, "r²SCAN": -122}}, "meV_per_%_of_strain_under_uniaxial_stress": {"[1 0 0]": {"HSE06": 16, "DD-r²SCAN": 16, "r²SCAN": 17}}}}], "levels": [{"transition": "(-2/-3)", "notes": ["These charges' lowest forms are different centres, on unlike sites, along unlike axes or with their parts exchanged. So this level and its shifts hold only if the defect can move from one to the other."], "above_the_valence_band_eV": {"HSE06": 5.16, "DD-r²SCAN": 5.6, "r²SCAN": 4.3}, "growth_of_its_distance_from_the_valence_band_meV_per_GPa": {"HSE06": 54, "DD-r²SCAN": 56, "r²SCAN": 55}, "growth_of_its_distance_from_the_conduction_band_meV_per_GPa": {"HSE06": -45, "DD-r²SCAN": -45, "r²SCAN": -44}}], "agreement_of_the_methods": "Each of the defect's volumes and slopes has 3 methods. Of the 10 that aren't close to zero, they agree on every sign, and their range is a median 11% of the largest size. They agree on the order of the charges' volumes.", "series_in_HSE06": {"hydrostatic_pressure": {"volume_change_%": [-1.5, 0.0, 1.5], "pressure_GPa": [3.48, 0.0, -3.15], "band_gap_eV": [6.121, 6.085, 6.062], "charge_-2": {"change_in_formation_energy_meV": [-46, 0, 22], "mean_distance_from_Si_to_its_4_nearest_O_Å": [1.74, 1.742, 1.741], "mean_distance_from_Mg_to_its_4_nearest_O_Å": [2.088, 2.099, 2.113]}, "charge_-3": {"change_in_formation_energy_meV": [136, 0, -143], "mean_distance_from_Si_to_its_3_nearest_O_Å": [1.677, 1.675, 1.674], "mean_distance_from_Mg_to_its_6_nearest_O_Å": [2.141, 2.147, 2.154]}, "(-2/-3)_between_different_centres_above_the_valence_band_eV": [5.345, 5.162, 4.997]}, "biaxial_strain_on_(0 0 1)": {"strain_%": [-2.0, -1.0, 0.0, 1.0, 2.0], "stress_GPa": [-10.51, -5.04, 0.0, 4.52, 8.34], "volume_change_per_unit_strain": 1.42, "band_gap_eV": [6.093, 6.098, 6.085, 6.081, 6.102], "rise_of_the_valence_top_beyond_its_mean_slope_meV": [17, -2, 0, -3, -18], "charge_-2": {"change_in_formation_energy_meV": [-411, -145, 0, 78, -68], "mean_distance_from_Si_to_its_4_nearest_O_Å": [1.732, 1.738, 1.742, 1.738, 1.679], "mean_distance_from_Mg_to_its_4_nearest_O_Å": [2.085, 2.096, 2.099, 2.116, 2.14]}, "charge_-3": {"change_in_formation_energy_meV": [91, 107, 0, -147, -313], "mean_distance_from_Si_to_its_3_nearest_O_Å": [1.681, 1.678, 1.675, 1.673, 1.669], "mean_distance_from_Mg_to_its_6_nearest_O_Å": [2.139, 2.143, 2.147, 2.151, 2.154]}, "(-2/-3)_between_different_centres_above_the_valence_band_eV": [5.665, 5.414, 5.162, 4.938, 4.918]}, "uniaxial_stress_along_[1 0 0]": {"strain_%": [-1.0, 0.0, 1.0], "stress_GPa": [-3.36, 0.0, 3.11], "volume_change_per_unit_strain": 0.54, "band_gap_eV": [6.071, 6.085, 6.102], "charge_-2": {"change_in_formation_energy_meV": [-48, 0, 24], "mean_distance_from_Si_to_its_4_nearest_O_Å": [1.74, 1.742, 1.741], "mean_distance_from_Mg_to_its_4_nearest_O_Å": [2.104, 2.099, 2.103]}, "charge_-3": {"change_in_formation_energy_meV": [-24, 0, 10], "mean_distance_from_Si_to_its_3_nearest_O_Å": [1.675, 1.675, 1.676], "mean_distance_from_Mg_to_its_6_nearest_O_Å": [2.149, 2.147, 2.146]}, "(-2/-3)_between_different_centres_above_the_valence_band_eV": [5.186, 5.162, 5.148]}}, "run_times": ["HSE06 relaxation and search for lower states of the perfect supercell, in the DFT code (144 atoms): 43 s on one H200.", "HSE06 relaxation and search for lower states, in the DFT code, 3 runs (144 atoms): 36 to 54 s each on one H100.", "HSE06 relaxations and searches for lower states under strain of the perfect supercell, in the DFT code, 3 runs (144 atoms): 71 to 142 s each on one H200.", "HSE06 relaxations and searches for lower states under strain, in the DFT code, 2 runs (144 atoms): 229 to 309 s each on one H100.", "DD-r²SCAN relaxation and search for lower states of the perfect supercell, in the DFT code (144 atoms): 57 s on one H100.", "DD-r²SCAN relaxation and search for lower states, in the DFT code, 2 runs (144 atoms): 47 to 57 s each on one H100.", "r²SCAN relaxation and search for lower states of the perfect supercell, in the DFT code (144 atoms): 171 s on 16 vCPUs (AMD EPYC).", "r²SCAN relaxation and search for lower states, in the DFT code, 2 runs (144 atoms): 166 to 433 s each on 16 vCPUs (AMD EPYC, Intel Xeon)."]}